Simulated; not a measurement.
{"formula": "Y3Mn2Ru4", "space_group": "P-1", "property": "plasma frequency and Fermi velocity", "method": {"name": "r²SCAN", "program": "The DFT code and BoltzTraP2 26.3.1", "known_error": "In our tests on 28 metals, its plasma frequencies missed the measured ones by 13% in the median and were mostly too high, most of all in the magnets Fe and FeSn, at 1.7 and 2.6 times the measured."}, "notes": ["BoltzTraP2 interpolated the bands from 15842 irreducible k-points. The sums over the Fermi surface are at 300 K, without spin–orbit coupling. The plasma frequency is Drude's, unscreened. All electrons are taken to have one mean free path λ, which isn't calculated. Correlations that make electrons heavier are left out.", "These are the figures of the magnetic order that is given, and can change much with that order.", "The remaining notes are on the crystal's structure and ground state.", "r²SCAN can give a metal moments that are too large, or that the real one lacks, and can choose the wrong order."], "values": {"plasma_frequency_eV": 2.6, "rms_fermi_velocity_1e5_m_per_s": 2.67, "resistivity_times_mean_free_path_1e-16_ohm_m2": 21.3, "lowest_plasma_frequency_eV": 2.0, "highest_plasma_frequency_eV": 3.2, "resistivity_times_mean_free_path_along_best_axis_1e-16_ohm_m2": 14.7, "resistivity_times_mean_free_path_along_worst_axis_1e-16_ohm_m2": 33.5, "spin_polarisation_of_current_percent": 9}, "structure": {"cell": {"a": 5.302, "b": 5.286, "c": 13.176, "alpha": 89.09, "beta": 89.55, "gamma": 60.94}, "sites": [["Y", "2i", 0.1658, 0.1646, 0.4602], ["Y", "2i", 0.1651, 0.1655, 0.213], ["Y", "2i", 0.4916, 0.5018, 0.1302], ["Mn", "1a", 0, 0, 0], ["Mn", "1c", 0, 0.5, 0], ["Mn", "2i", 0.3323, 0.3374, 0.6657], ["Ru", "1d", 0.5, 0, 0], ["Ru", "1h", 0.5, 0.5, 0.5], ["Ru", "2i", 0.1671, 0.665, 0.3353], ["Ru", "2i", 0.1744, 0.1685, 0.8354], ["Ru", "2i", 0.3287, 0.8414, 0.6672]], "relaxed_in": "r²SCAN", "starting_structure": "a guess, made by putting other elements into another crystal's structure, and relaxing or resizing it with learned potentials"}, "ground_state": {"method": "r²SCAN", "program": "dft", "energy_above_hull_meV_per_atom": 0, "magnetic_order": "ferrimagnetic"}, "notes_on_the_results": {"notes": ["The plasma frequency is 3.20 eV at 15° from [1−10], 2.46 at 4° from [011] and 2.00 at 22° from [110], with a root mean square of 2.60.", "The resistivity times λ is 14.7 × 10⁻¹⁶ Ω m² at 12° from [1−10], 23.4 at 4° from [011] and 33.5 at 24° from [110], with a harmonic mean of 21.3.", "The mean plasma frequency is 1.93 eV for the majority spin and 1.75 eV for the minority spin, which add in squares. In these sums the two spins have 0.29 and 0.37 states per eV and atom, with root-mean-square velocities of 2.96 and 2.40 × 10⁵ m/s. With one relaxation time, the current's spin polarisation is 9%, in favour of the majority spin."]}, "run_times": {"this_property": ["r²SCAN single point with band energies, 87 runs (18 atoms, 288 k-points, spin-polarised): from 76 s (bands at 337 k-points) to 5.4 min (bands at 334 k-points) on 16 vCPUs, summing to 3.4 h.", "BoltzTraP2, band interpolation and Boltzmann transport, 4 runs (18 atoms): from 6 s (30 bands, 127 irreducible k-points) to 49 s (31 bands, 2,692 irreducible k-points) on 4 vCPUs (AMD EPYC), summing to 74 s.", "BoltzTraP2, band interpolation and Boltzmann transport, 2 runs (18 atoms, 31 bands): 2.3 min (7,346 irreducible k-points) and 12 min (15,842 irreducible k-points) on 32 vCPUs.", "Together these used 62 vCPU-hours."]}}